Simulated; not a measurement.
{"series": "The (111) films of Rh (fcc), with N on the upper face", "what_changes": "the thickness", "about": "These values are gathered from the members' own records, and the series may have further members that aren't given here. A pair of members is compared in the methods that have both. The methods disagree on it if two put it in opposite orders, each by more than any stated margin, and it's otherwise too close to tell if one is within that margin. Signs are counted likewise. A percentage is null where the mean size is within the margin. Agreement between methods doesn't show that they're right.", "quantities": [{"quantity": "the ballistic conductance per area along [10-1], in 1/(fΩ m²)", "methods_and_checks": ["Plane-wave DFT in VASP, for perfect, free-standing cuts through the crystal, relaxed in r²SCAN, and scaled to each other method's lattice. The cover has one atom in every 2 repeats of the bare film, or 8.0 per nm². It's perfectly ordered, so it changes the bands but scatters nothing. Its atoms lie 2.7 Å apart, in rows that are 4.7 Å apart and run at 60° to [10-1] and 30° to [1-21]. Sizes are nominal. The ballistic conductance counts the open channels at 300 K, and isn't a resistivity. It hasn't been checked against measurements."], "members": [{"member": "0.66 nm, of Rh6N", "note": "It has moments in r²SCAN, unlike the bulk in these runs. r²SCAN tends to overestimate a metal's moments, so they may be too large or spurious. The methods differ by over half on the largest moment, which is part of their spread. In r²SCAN the cover is unstable to its molecules at this coverage.", "r²SCAN": 1.3, "PBEsol": 1.39, "RPBE": 1.33}, {"member": "1.10 nm, of Rh10N", "note": "It has moments in r²SCAN, unlike the bulk in these runs. r²SCAN tends to overestimate a metal's moments, so they may be too large or spurious. The methods differ by over half on the largest moment, which is part of their spread. In r²SCAN the cover is unstable to its molecules at this coverage.", "r²SCAN": 1.56, "PBEsol": 1.57, "RPBE": 1.52}, {"member": "1.76 nm, of Rh16N", "note": "It has moments in r²SCAN, unlike the bulk in these runs. r²SCAN tends to overestimate a metal's moments, so they may be too large or spurious. The methods differ by over half on the largest moment, which is part of their spread. In r²SCAN the cover is unstable to its molecules at this coverage. Of the bare film. The density hadn't fully settled in the relaxation's last step, so the structure and the moments that are listed with it are less sure. Of the bare film. The largest moment in r²SCAN was 0.44 μB in the relaxation, and 0.25 μB in a final run from those moments, with a narrower smearing and denser k-points, so the moments are unsure.", "r²SCAN": 1.53, "PBEsol": 1.56, "RPBE": 1.51}], "agreement": {"margin": 0.07, "all methods": {"on_each_member's_sign": {"agree": 3, "disagree": 0}, "on_each_pair's_order": {"agree": 2, "disagree": 0, "too_close_to_tell": 1}}, "PBEsol against r²SCAN": {"on_each_member's_sign": {"agree": 3, "disagree": 0}, "on_each_pair's_order": {"agree": 2, "disagree": 0, "too_close_to_tell": 1}, "mean_difference": 0.0433, "mean_absolute_difference_as_percent_of_the_mean_size": 3.0, "mean_absolute_difference_in_changes_between_members_as_percent_of_their_mean_size": 30.8}, "RPBE against r²SCAN": {"on_each_member's_sign": {"agree": 3, "disagree": 0}, "on_each_pair's_order": {"agree": 2, "disagree": 0, "too_close_to_tell": 1}, "mean_difference": -0.01, "mean_absolute_difference_as_percent_of_the_mean_size": 2.1, "mean_absolute_difference_in_changes_between_members_as_percent_of_their_mean_size": 26.9}}}, {"quantity": "the ballistic conductance per area along [1-21], in 1/(fΩ m²)", "methods_and_checks": ["Plane-wave DFT in VASP, for perfect, free-standing cuts through the crystal, relaxed in r²SCAN, and scaled to each other method's lattice. The cover has one atom in every 2 repeats of the bare film, or 8.0 per nm². It's perfectly ordered, so it changes the bands but scatters nothing. Its atoms lie 2.7 Å apart, in rows that are 4.7 Å apart and run at 60° to [10-1] and 30° to [1-21]. Sizes are nominal. The ballistic conductance counts the open channels at 300 K, and isn't a resistivity. It hasn't been checked against measurements."], "members": [{"member": "0.66 nm, of Rh6N", "note": "It has moments in r²SCAN, unlike the bulk in these runs. r²SCAN tends to overestimate a metal's moments, so they may be too large or spurious. The methods differ by over half on the largest moment, which is part of their spread. In r²SCAN the cover is unstable to its molecules at this coverage.", "r²SCAN": 1.37, "PBEsol": 1.43, "RPBE": 1.37}, {"member": "1.10 nm, of Rh10N", "note": "It has moments in r²SCAN, unlike the bulk in these runs. r²SCAN tends to overestimate a metal's moments, so they may be too large or spurious. The methods differ by over half on the largest moment, which is part of their spread. In r²SCAN the cover is unstable to its molecules at this coverage.", "r²SCAN": 1.58, "PBEsol": 1.57, "RPBE": 1.52}, {"member": "1.76 nm, of Rh16N", "note": "It has moments in r²SCAN, unlike the bulk in these runs. r²SCAN tends to overestimate a metal's moments, so they may be too large or spurious. The methods differ by over half on the largest moment, which is part of their spread. In r²SCAN the cover is unstable to its molecules at this coverage. Of the bare film. The density hadn't fully settled in the relaxation's last step, so the structure and the moments that are listed with it are less sure. Of the bare film. The largest moment in r²SCAN was 0.44 μB in the relaxation, and 0.25 μB in a final run from those moments, with a narrower smearing and denser k-points, so the moments are unsure.", "r²SCAN": 1.57, "PBEsol": 1.6, "RPBE": 1.54}], "agreement": {"margin": 0.07, "all methods": {"on_each_member's_sign": {"agree": 3, "disagree": 0}, "on_each_pair's_order": {"agree": 2, "disagree": 0, "too_close_to_tell": 1}}, "PBEsol against r²SCAN": {"on_each_member's_sign": {"agree": 3, "disagree": 0}, "on_each_pair's_order": {"agree": 2, "disagree": 0, "too_close_to_tell": 1}, "mean_difference": 0.0267, "mean_absolute_difference_as_percent_of_the_mean_size": 2.2, "mean_absolute_difference_in_changes_between_members_as_percent_of_their_mean_size": 33.3}, "RPBE against r²SCAN": {"on_each_member's_sign": {"agree": 3, "disagree": 0}, "on_each_pair's_order": {"agree": 2, "disagree": 0, "too_close_to_tell": 1}, "mean_difference": -0.03, "mean_absolute_difference_as_percent_of_the_mean_size": 2.0, "mean_absolute_difference_in_changes_between_members_as_percent_of_their_mean_size": 28.6}}}, {"quantity": "the adsorption energy over half a molecule, in eV", "methods_and_checks": ["Plane-wave DFT in VASP, for perfect, free-standing cuts through the crystal, relaxed in r²SCAN, and scaled to each other method's lattice. The cover has one atom in every 2 repeats of the bare film, or 8.0 per nm². It's perfectly ordered, so it changes the bands but scatters nothing. Its atoms lie 2.7 Å apart, in rows that are 4.7 Å apart and run at 60° to [10-1] and 30° to [1-21]. Sizes are nominal. The ballistic conductance counts the open channels at 300 K, and isn't a resistivity. It hasn't been checked against measurements."], "members": [{"member": "0.66 nm, of Rh6N", "note": "It has moments in r²SCAN, unlike the bulk in these runs. r²SCAN tends to overestimate a metal's moments, so they may be too large or spurious. The methods differ by over half on the largest moment, which is part of their spread. In r²SCAN the cover is unstable to its molecules at this coverage.", "r²SCAN": 0.07, "PBEsol": -0.15, "RPBE": 0.38}, {"member": "1.10 nm, of Rh10N", "note": "It has moments in r²SCAN, unlike the bulk in these runs. r²SCAN tends to overestimate a metal's moments, so they may be too large or spurious. The methods differ by over half on the largest moment, which is part of their spread. In r²SCAN the cover is unstable to its molecules at this coverage.", "r²SCAN": 0.03, "PBEsol": -0.18, "RPBE": 0.35}, {"member": "1.76 nm, of Rh16N", "note": "It has moments in r²SCAN, unlike the bulk in these runs. r²SCAN tends to overestimate a metal's moments, so they may be too large or spurious. The methods differ by over half on the largest moment, which is part of their spread. In r²SCAN the cover is unstable to its molecules at this coverage. Of the bare film. The density hadn't fully settled in the relaxation's last step, so the structure and the moments that are listed with it are less sure. Of the bare film. The largest moment in r²SCAN was 0.44 μB in the relaxation, and 0.25 μB in a final run from those moments, with a narrower smearing and denser k-points, so the moments are unsure.", "r²SCAN": 0.03, "PBEsol": -0.18, "RPBE": 0.35}], "agreement": {"margin": 0.03, "all methods": {"on_each_member's_sign": {"agree": 0, "disagree": 3}, "on_each_pair's_order": {"agree": 0, "disagree": 0, "too_close_to_tell": 3}}, "PBEsol against r²SCAN": {"on_each_member's_sign": {"agree": 0, "disagree": 1, "too_close_to_tell": 2}, "on_each_pair's_order": {"agree": 0, "disagree": 0, "too_close_to_tell": 3}, "mean_difference": -0.213, "mean_absolute_difference_as_percent_of_the_mean_size": 492.3, "mean_absolute_difference_in_changes_between_members_as_percent_of_their_mean_size": null}, "RPBE against r²SCAN": {"on_each_member's_sign": {"agree": 1, "disagree": 0, "too_close_to_tell": 2}, "on_each_pair's_order": {"agree": 0, "disagree": 0, "too_close_to_tell": 3}, "mean_difference": 0.317, "mean_absolute_difference_as_percent_of_the_mean_size": 730.8, "mean_absolute_difference_in_changes_between_members_as_percent_of_their_mean_size": null}}}]}